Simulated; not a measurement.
{"material": "C2/m SrBi₂O₄(100) on Cmc2₁ Y₃GaO₆(110)", "family": "junctions of semiconductors and insulators", "design": {"substrate": "Y3GaO6", "film": "SrBi2O4", "fit": 1}, "method": "One abrupt interface between two stoichiometric slabs in vacuum, at 0 K, with the film strained to the substrate. Indices are on the axes of each space group's standard setting. Each crystal was relaxed beforehand in r²SCAN+rVV10 in VASP. The learned potential PET-MAD ranked its faces and endings, and with D3 chose the arrangement, and but for magnetic metals and some other magnets set the film's thinning and inner displacements and each slab's far face, which DFT holds as they are. r²SCAN+rVV10 in our DFT code (PAW, 480 eV, dipole correction) relaxed up to 6 Å on each side of the interface, and the same atoms of each slab alone, for up to three pairs of endings. The values are those of the pair with the highest work of separation less the cost of its two cuts, which is the potential's less what the bare slabs gain in DFT. Band edges are those of the unstrained bulk crystals in HSE06, plus any spin–orbit shift from r²SCAN in VASP, lined up by the atoms' potentials in each slab's middle, and followed to the interface along any field there.", "check_against_measurements": {"summary": "The valence offsets were compared with published measurements on 103 pairs, whatever face was measured, and the conduction offsets on 40, many of them derived from measured gaps. They were 0.91 and 0.93 eV off (root mean square). Half of the valence offsets were within 0.38 eV, but 19 missed by over 1 eV, and the worst by 3.9 eV. Sorted afterwards, those with a face that is said to be made neutral by a partly filled plane, or with a warning of a field, did no better than predicting no change, and those with a gap of over 6 eV were about 1.2 eV off. The work and the dipole are unchecked. About a fifth of the library was added after this comparison: most of its magnets, ordered alloys and semimetals, every crystal of over 24 atoms, and those with Pr, Nd or a noble gas.", "properties": {"valence offset": {"bar": "missed, with a mean error in a change of 0.92 eV, against a bar of 0.35 and 1.76 for predicting no change", "least_change_taken_as_resolved": "0.95 eV"}, "conduction offset": {"bar": "missed, with a mean error in a change of 0.70 eV, against a bar of 0.35 and 1.42 for predicting no change", "least_change_taken_as_resolved": "0.95 eV"}}}, "known_limit": "Our DFT code often warns that a k-mesh, which is shifted off Γ, lacks the crystal's symmetry. For 107 bulk crystals with that warning, the HSE06 gaps were within 0.1 eV of VASP's. Its effect on the slabs is untested.", "warnings": ["Nothing tests how far the two crystals would react in time, or whether this interface could be grown. Other faces, endings or oxygen contents can give very different values."], "substrate": {"formula": "Y3GaO6", "space_group": "Cmc2_1", "lattice_lengths_A": [8.82, 11.061, 5.396], "face": "(110)", "cells_in_the_ending": 1, "outer_planes_before_relaxing": "O, YO at 0.4 Å, GaO at 1.1 Å, YO at 1.9 Å", "on_the_relaxed_bare_face": "each element's outermost atom lies at a depth of 0.0 Å for O, 0.3 Å for Y and 0.7 Å for Ga", "hse06_gap_eV": 5.43, "r2scan_rvv10_gap_without_spin_orbit_coupling_eV": 4.34, "spin_orbit_coupling_included": true, "bare_ionisation_energy_eV": 6.37, "bare_electron_affinity_eV": 0.93}, "film": {"formula": "SrBi2O4", "space_group": "C2/m", "lattice_lengths_A": [19.207, 4.337, 6.036], "face": "(100)", "cells_in_the_ending": 1, "outer_planes_before_relaxing": "BiO₂, Bi at 0.4 Å, O at 1.9 Å, O at 2.5 Å", "on_the_relaxed_bare_face": "each element's outermost atom lies at a depth of 0.0 Å for Bi, 0.4 Å for O and 3.1 Å for Sr", "note": "The lattice lengths are the unstrained crystal's, and the bare levels the strained film's.", "hse06_gap_eV": 3.53, "r2scan_rvv10_gap_without_spin_orbit_coupling_eV": 2.99, "spin_orbit_coupling_included": true, "bare_ionisation_energy_eV": 5.39, "bare_electron_affinity_eV": 1.85}, "fit": "3 cells of SrBi₂O₄(100) on 2 of Y₃GaO₆(110), with [011] along [1-10], in 76.3 Å² and 204 atoms; the film is strained by +2.2% and −4.9% in the plane and +1.1% along its normal", "values": {"valence_offset_eV": 0.53, "conduction_offset_eV": -1.37, "work_of_separation_J_per_m2": 0.54, "shortest_distance_across_A": 2.44, "interface_dipole_eV": -0.45, "alignment": "straddling (type I), with the lower conduction edge in SrBi₂O₄ and the higher valence edge in SrBi₂O₄"}, "standard_errors": {}, "definitions": {"valence_offset_eV": "The film's valence edge less the substrate's.", "conduction_offset_eV": "The film's conduction edge less the substrate's.", "work_of_separation_J_per_m2": "The energy to part the interface into two relaxed slabs, with the film still strained.", "shortest_distance_across_A": "The shortest distance between an atom of the substrate and one of the film.", "interface_dipole_eV": "How far joining raises the film's levels against the substrate's, from where a common vacuum level puts them."}, "search": ["the learned potential PET-MAD, with D3's dispersion, relaxed 32 placings, and has a work of separation of 0.59 J/m² for this one", "Y₃GaO₆ ends, before relaxing and in one cell of its face, in O, YO at 0.4 Å, GaO at 1.1 Å, YO at 1.9 Å", "SrBi₂O₄ ends, before relaxing and in one cell of its face, in BiO₂, Bi at 0.4 Å, O at 1.9 Å, O at 2.5 Å"], "other_endings": [], "bonding": "shortest distance across 2.44 Å (O–Y, the film's atom first); contacts within 1.17 times their covalent radii and 0.7 Å of both atoms' shortest: O–Y 2.6 per nm² at 2.44–2.52 Å, Bi–Y 1.3 per nm² at 3.16 Å", "structure": {"cell_A": [[0.0, 7.073, 0.0], [-10.792, 0.0, 0.0], [0.0, 0.0, 51.84]], "symbols": "O Y O Ga O Y O O Y O O Y O O Y O Ga O Y O O Y O Ga O Y O O Y O O Y O O Y O Ga O Y O O Y O Ga O Y O O Y O O Y O O Y O Ga O Y O O Y O Ga O Y O O Y O O Y O O Y O Ga O Y O O Y O Ga O Y O O Y O O Y O O Y O Ga O Y O O Y O Ga O Y O O Y O O Y O O Y O Ga O Y O Bi O O Bi O O Sr Sr O O Bi O O Bi Bi O O Bi O O Sr Sr O O Bi O O Bi Bi O O Bi O O Sr Sr O O Bi O O Bi Bi O O Bi O O Sr Sr O O Bi O O Bi Bi O O Bi O O Sr Sr O O Bi O O Bi Bi O O Bi O O Sr Sr O O Bi O O Bi", "substrate_atoms": 120, "positions_from_the_learned_potential_A": [[-3.88, 6.77, 6.64], [-3.14, 4.75, 6.92], [-4.02, 2.82, 6.89], [-3.19, 1.25, 7.38], [-1.4, 1.38, 7.71], [-0.22, 6.66, 8.3], [-1.47, 4.74, 8.19], [-4.22, 4.93, 8.75], [-5.44, 3.0, 8.83], [-4.13, 1.09, 9.06], [-1.4, 6.8, 10.2], [-2.71, 4.8, 10.36], [-1.48, 2.92, 10.57], [-4.18, 3.19, 10.87], [-2.96, 1.34, 10.97], [-4.0, 6.39, 11.59], [-0.42, 6.58, 11.75], [-1.39, 5.1, 12.35], [-0.25, 3.15, 12.48], [-1.2, 0.84, 12.81], [-3.89, 1.51, 13.35], [-2.95, 6.28, 13.69], [-4.09, 4.33, 13.81], [-3.12, 2.85, 14.41], [-1.3, 3.04, 14.57], [-0.25, 1.02, 15.14], [-1.48, 6.24, 15.31], [-4.18, 6.53, 15.54], [-5.4, 4.61, 15.82], [-4.09, 2.59, 15.99], [-1.39, 1.34, 17.07], [-2.7, 6.38, 17.24], [-1.48, 4.47, 17.52], [-4.18, 4.76, 17.75], [-2.95, 2.9, 17.92], [-3.99, 0.88, 18.49], [-0.42, 1.08, 18.64], [-1.39, 6.67, 19.25], [-0.25, 4.72, 19.37], [-1.2, 2.41, 19.71], [-3.89, 3.09, 20.25], [-2.95, 0.78, 20.58], [-4.09, 5.9, 20.71], [-3.11, 4.43, 21.3], [-1.3, 4.61, 21.46], [-0.27, 2.58, 22.06], [-1.49, 0.74, 22.19], [-4.16, 1.0, 22.52], [-5.38, 6.19, 22.72], [-4.07, 4.2, 22.87], [-1.41, 2.86, 23.98], [-2.72, 0.91, 24.27], [-1.5, 6.1, 24.35], [-4.19, 6.27, 24.91], [-2.88, 4.4, 24.78], [-4.05, 2.59, 25.45], [-0.43, 2.7, 25.6], [-1.26, 1.14, 26.16], [-0.24, 6.31, 26.23], [-1.09, 4.25, 26.42], [-9.28, 6.77, 6.64], [-8.54, 4.75, 6.92], [-9.42, 2.82, 6.89], [-8.59, 1.25, 7.38], [-6.8, 1.38, 7.71], [-5.62, 6.66, 8.3], [-6.86, 4.74, 8.19], [-9.62, 4.93, 8.75], [-0.04, 3.0, 8.83], [-9.52, 1.09, 9.06], [-6.8, 6.8, 10.2], [-8.1, 4.8, 10.36], [-6.87, 2.92, 10.57], [-9.58, 3.19, 10.87], [-8.36, 1.34, 10.97], [-9.4, 6.39, 11.59], [-5.81, 6.58, 11.75], [-6.78, 5.1, 12.35], [-5.65, 3.15, 12.48], [-6.59, 0.84, 12.81], [-9.29, 1.51, 13.35], [-8.34, 6.28, 13.69], [-9.48, 4.33, 13.81], [-8.51, 2.85, 14.41], [-6.69, 3.04, 14.57], [-5.65, 1.02, 15.14], [-6.87, 6.24, 15.31], [-9.57, 6.53, 15.54], [-10.79, 4.61, 15.82], [-9.48, 2.59, 15.99], [-6.78, 1.34, 17.07], [-8.09, 6.38, 17.24], [-6.87, 4.47, 17.52], [-9.57, 4.76, 17.75], [-8.34, 2.9, 17.92], [-9.39, 0.88, 18.49], [-5.81, 1.08, 18.64], [-6.78, 6.67, 19.25], [-5.65, 4.72, 19.37], [-6.59, 2.41, 19.71], [-9.29, 3.09, 20.25], [-8.34, 0.78, 20.58], [-9.48, 5.9, 20.71], [-8.51, 4.43, 21.27], [-6.69, 4.6, 21.47], [-5.63, 2.58, 22.06], [-6.86, 0.73, 22.17], [-9.57, 1.01, 22.47], [-0.02, 6.2, 22.71], [-9.5, 4.17, 22.82], [-6.78, 2.84, 23.95], [-8.11, 0.91, 24.18], [-6.92, 6.05, 24.29], [-9.54, 6.26, 24.75], [-8.3, 4.33, 24.66], [-9.43, 2.54, 25.36], [-5.86, 2.65, 25.63], [-6.74, 1.12, 26.12], [-5.93, 6.21, 26.19], [-6.64, 4.15, 26.39], [-3.68, 5.91, 45.2], [-1.52, 6.57, 44.86], [-2.5, 4.18, 44.81], [-0.31, 4.78, 44.69], [-4.12, 6.53, 43.31], [-3.91, 2.57, 42.68], [-1.75, 6.86, 42.12], [-5.27, 0.81, 41.52], [-3.11, 5.09, 40.94], [-2.9, 1.16, 40.35], [-3.11, 5.22, 38.92], [-0.92, 5.84, 38.73], [-5.49, 1.08, 38.75], [-6.91, 6.44, 38.43], [-1.51, 6.59, 35.54], [-2.94, 4.89, 35.23], [-0.31, 4.85, 35.24], [-5.31, 0.74, 35.05], [-5.52, 4.81, 33.62], [-5.34, 0.87, 33.03], [-3.18, 5.17, 32.51], [-3.07, 1.51, 31.92], [-0.89, 5.81, 31.42], [-4.29, 6.48, 30.67], [-4.55, 3.6, 29.35], [-2.37, 4.19, 29.44], [-3.26, 1.83, 29.26], [-4.55, 0.19, 28.84], [-7.28, 3.55, 45.2], [-5.12, 4.21, 44.86], [-6.09, 1.82, 44.81], [-3.91, 2.42, 44.69], [-7.72, 4.18, 43.31], [-7.5, 0.21, 42.68], [-5.35, 4.5, 42.12], [-8.86, 5.52, 41.52], [-6.71, 2.73, 40.94], [-6.5, 5.87, 40.35], [-6.71, 2.86, 38.92], [-4.52, 3.48, 38.73], [-9.08, 5.79, 38.75], [-10.51, 4.09, 38.43], [-5.11, 4.24, 35.54], [-6.54, 2.53, 35.23], [-3.9, 2.49, 35.24], [-8.91, 5.46, 35.05], [-9.12, 2.45, 33.62], [-8.89, 5.6, 33.04], [-6.8, 2.73, 32.32], [-6.69, 6.15, 31.84], [-4.58, 3.43, 31.35], [-7.8, 4.28, 30.56], [-8.05, 1.05, 28.89], [-5.9, 1.73, 29.29], [-6.86, 6.34, 28.5], [-8.4, 4.62, 28.62], [-0.09, 1.19, 45.2], [-8.72, 1.86, 44.86], [-9.69, 6.53, 44.81], [-7.5, 0.06, 44.69], [-0.52, 1.82, 43.31], [-0.31, 4.93, 42.68], [-8.94, 2.14, 42.12], [-1.67, 3.16, 41.52], [-10.3, 0.38, 40.94], [-10.09, 3.51, 40.35], [-10.31, 0.51, 38.92], [-8.12, 1.12, 38.73], [-1.89, 3.44, 38.75], [-3.32, 1.73, 38.43], [-8.7, 1.88, 35.54], [-10.13, 0.17, 35.23], [-7.5, 0.13, 35.24], [-1.71, 3.1, 35.05], [-1.92, 0.09, 33.62], [-1.72, 3.26, 33.04], [-10.31, 0.47, 32.47], [-10.29, 3.85, 31.91], [-8.2, 0.81, 30.93], [-0.71, 1.75, 30.73], [-1.03, 5.9, 29.43], [-9.63, 6.47, 28.19], [-10.5, 4.21, 29.39], [-1.12, 2.51, 28.87]], "relaxed_positions_A": [[-3.88, 6.77, 6.64], [-3.14, 4.75, 6.92], [-4.02, 2.82, 6.89], [-3.19, 1.25, 7.38], [-1.4, 1.38, 7.71], [-0.22, 6.66, 8.3], [-1.47, 4.74, 8.19], [-4.22, 4.93, 8.75], [-5.44, 3.0, 8.83], [-4.13, 1.09, 9.06], [-1.4, 6.8, 10.2], [-2.71, 4.8, 10.36], [-1.48, 2.92, 10.57], [-4.18, 3.19, 10.87], [-2.96, 1.34, 10.97], [-4.0, 6.39, 11.59], [-0.42, 6.58, 11.75], [-1.39, 5.1, 12.35], [-0.25, 3.15, 12.48], [-1.2, 0.84, 12.81], [-3.89, 1.51, 13.35], [-2.95, 6.28, 13.69], [-4.09, 4.33, 13.81], [-3.12, 2.85, 14.41], [-1.3, 3.04, 14.57], [-0.25, 1.02, 15.14], [-1.48, 6.24, 15.31], [-4.18, 6.53, 15.54], [-5.4, 4.61, 15.82], [-4.09, 2.59, 15.99], [-1.39, 1.34, 17.07], [-2.7, 6.38, 17.24], [-1.48, 4.47, 17.52], [-4.18, 4.76, 17.75], [-2.95, 2.9, 17.92], [-3.99, 0.88, 18.49], [-0.42, 1.08, 18.64], [-1.39, 6.67, 19.25], [-0.25, 4.72, 19.37], [-1.2, 2.41, 19.71], [-3.89, 3.09, 20.25], [-2.95, 0.78, 20.58], [-4.09, 5.9, 20.71], [-3.11, 4.43, 21.29], [-1.3, 4.61, 21.46], [-0.26, 2.58, 22.04], [-1.49, 0.74, 22.19], [-4.16, 1.0, 22.51], [-5.38, 6.19, 22.72], [-4.07, 4.2, 22.87], [-1.41, 2.86, 23.97], [-2.72, 0.92, 24.26], [-1.5, 6.1, 24.36], [-4.18, 6.26, 24.91], [-2.87, 4.4, 24.77], [-4.05, 2.59, 25.44], [-0.43, 2.7, 25.59], [-1.25, 1.15, 26.17], [-0.24, 6.32, 26.22], [-1.07, 4.25, 26.42], [-9.28, 6.77, 6.64], [-8.54, 4.75, 6.92], [-9.42, 2.82, 6.89], [-8.59, 1.25, 7.38], [-6.8, 1.38, 7.71], [-5.62, 6.66, 8.3], [-6.86, 4.74, 8.19], [-9.62, 4.93, 8.75], [-0.04, 3.0, 8.83], [-9.52, 1.09, 9.06], [-6.8, 6.8, 10.2], [-8.1, 4.8, 10.36], [-6.87, 2.92, 10.57], [-9.58, 3.19, 10.87], [-8.36, 1.34, 10.97], [-9.4, 6.39, 11.59], [-5.81, 6.58, 11.75], [-6.78, 5.1, 12.35], [-5.65, 3.15, 12.48], [-6.59, 0.84, 12.81], [-9.29, 1.51, 13.35], [-8.34, 6.28, 13.69], [-9.48, 4.33, 13.81], [-8.51, 2.85, 14.41], [-6.69, 3.04, 14.57], [-5.65, 1.02, 15.14], [-6.87, 6.24, 15.31], [-9.57, 6.53, 15.54], [-10.79, 4.61, 15.82], [-9.48, 2.59, 15.99], [-6.78, 1.34, 17.07], [-8.09, 6.38, 17.24], [-6.87, 4.47, 17.52], [-9.57, 4.76, 17.75], [-8.34, 2.9, 17.92], [-9.39, 0.88, 18.49], [-5.81, 1.08, 18.64], [-6.78, 6.67, 19.25], [-5.65, 4.72, 19.37], [-6.59, 2.41, 19.71], [-9.29, 3.09, 20.25], [-8.34, 0.78, 20.58], [-9.48, 5.9, 20.71], [-8.51, 4.43, 21.27], [-6.69, 4.61, 21.47], [-5.63, 2.58, 22.05], [-6.86, 0.73, 22.18], [-9.57, 1.01, 22.46], [-0.02, 6.2, 22.71], [-9.5, 4.17, 22.82], [-6.78, 2.84, 23.95], [-8.11, 0.91, 24.17], [-6.92, 6.04, 24.29], [-9.53, 6.25, 24.76], [-8.3, 4.32, 24.66], [-9.43, 2.52, 25.34], [-5.86, 2.65, 25.63], [-6.73, 1.12, 26.13], [-5.92, 6.2, 26.18], [-6.64, 4.15, 26.41], [-3.68, 5.91, 45.17], [-1.52, 6.58, 44.84], [-2.5, 4.18, 44.79], [-0.31, 4.79, 44.67], [-4.12, 6.54, 43.29], [-3.91, 2.58, 42.66], [-1.75, 6.86, 42.1], [-5.27, 0.81, 41.5], [-3.11, 5.1, 40.92], [-2.9, 1.16, 40.33], [-3.11, 5.23, 38.9], [-0.92, 5.84, 38.71], [-5.49, 1.08, 38.72], [-6.91, 6.45, 38.41], [-1.51, 6.6, 35.52], [-2.94, 4.89, 35.21], [-0.31, 4.85, 35.22], [-5.31, 0.75, 35.03], [-5.52, 4.82, 33.6], [-5.34, 0.88, 33.01], [-3.17, 5.18, 32.48], [-3.06, 1.52, 31.88], [-0.9, 5.83, 31.4], [-4.29, 6.49, 30.64], [-4.56, 3.62, 29.34], [-2.38, 4.21, 29.44], [-3.28, 1.84, 29.24], [-4.57, 0.21, 28.81], [-7.28, 3.56, 45.17], [-5.12, 4.22, 44.84], [-6.09, 1.83, 44.79], [-3.91, 2.43, 44.67], [-7.72, 4.18, 43.29], [-7.5, 0.22, 42.66], [-5.35, 4.51, 42.1], [-8.86, 5.53, 41.5], [-6.71, 2.74, 40.92], [-6.5, 5.88, 40.33], [-6.71, 2.87, 38.9], [-4.52, 3.49, 38.71], [-9.08, 5.8, 38.72], [-10.51, 4.09, 38.41], [-5.11, 4.24, 35.52], [-6.54, 2.54, 35.21], [-3.9, 2.5, 35.22], [-8.91, 5.46, 35.03], [-9.12, 2.46, 33.6], [-8.88, 5.6, 33.02], [-6.8, 2.74, 32.29], [-6.68, 6.16, 31.8], [-4.58, 3.44, 31.34], [-7.8, 4.28, 30.52], [-8.06, 1.07, 28.88], [-5.92, 1.74, 29.31], [-6.87, 6.36, 28.51], [-8.41, 4.64, 28.58], [-0.09, 1.2, 45.17], [-8.72, 1.86, 44.84], [-9.69, 6.54, 44.79], [-7.5, 0.07, 44.67], [-0.52, 1.82, 43.29], [-0.31, 4.93, 42.66], [-8.94, 2.15, 42.1], [-1.67, 3.17, 41.5], [-10.3, 0.38, 40.92], [-10.09, 3.52, 40.33], [-10.31, 0.51, 38.9], [-8.12, 1.13, 38.71], [-1.89, 3.44, 38.72], [-3.32, 1.73, 38.41], [-8.7, 1.89, 35.52], [-10.13, 0.18, 35.21], [-7.5, 0.14, 35.22], [-1.71, 3.11, 35.03], [-1.92, 0.1, 33.6], [-1.72, 3.27, 33.03], [-10.31, 0.48, 32.44], [-10.29, 3.85, 31.87], [-8.2, 0.83, 30.93], [-0.71, 1.77, 30.7], [-1.03, 5.92, 29.41], [-9.65, 6.5, 28.22], [-10.51, 4.23, 29.37], [-1.13, 2.54, 28.83]], "largest_force_eV_per_A": 0.017}, "run_times": ["structure search with the learned potential PET-MAD and D3 (204 atoms): 509 s on 16 vCPUs (AMD EPYC).", "r²SCAN+rVV10 potentials and edges of a bulk crystal in our DFT code, 2 runs (14 to 20 atoms): 9 s each on 16 vCPUs (AMD EPYC).", "HSE06 band edges of a bulk crystal in our DFT code (20 atoms): 7 s on 60 vCPUs (AMD EPYC).", "HSE06 band edges of a bulk crystal in our DFT code (14 atoms): 13 s on 16 vCPUs (AMD EPYC).", "r²SCAN+rVV10 relaxation of a slab in our DFT code, 3 runs (84 to 204 atoms): 81 to 693 s each on 16 vCPUs (Intel Xeon).", "r²SCAN+rVV10 single point of a slab in our DFT code, 3 runs (84 to 204 atoms): 35 to 283 s each on 16 vCPUs (AMD EPYC, Intel Xeon)."]}